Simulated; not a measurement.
{"material": "Cmcm Hf₃AlN(010) on F-43m GaN(110)", "family": "metals on semiconductors and insulators", "design": {"substrate": "GaN F-43m", "film": "Hf3AlN", "fit": 1}, "method": "One abrupt interface between two stoichiometric slabs in vacuum, at 0 K, with the film strained to the substrate. Indices are on the axes of each space group's standard setting. Each crystal was relaxed beforehand in r²SCAN+rVV10 in VASP. The learned potential PET-MAD ranked its faces and endings, and with D3 chose the arrangement, and but for magnetic metals and some other magnets set the film's thinning and inner displacements and each slab's far face, which DFT holds as they are. r²SCAN+rVV10 in our DFT code (PAW, 480 eV, dipole correction) relaxed up to 6 Å on each side of the interface, and the same atoms of each slab alone, for up to three pairs of endings. The values are those of the pair with the highest work of separation less the cost of its two cuts, which is the potential's less what the bare slabs gain in DFT. Band edges are those of the unstrained bulk crystals in HSE06, plus any spin–orbit shift from r²SCAN in VASP, lined up by the atoms' potentials in each slab's middle, and followed to the interface along any field there.", "check_against_measurements": {"summary": "The barriers were compared with published measurements on 249 pairs, whatever face was measured and with a pair's two barriers related by its measured gap, and were 0.45 eV off for electrons and 0.53 for holes (root mean square), with the largest misses on wide gaps. Their differences between two substrates under one metal beat predicting none, though for electrons only narrowly without the gaps of over 5 eV, but those between two metals on one substrate didn't: they were 0.44 eV off against 0.38, though 70% of those measured at 0.2 eV or more had the right sign. The works were compared with those of 62 pairs, mostly from liquid drops on ceramics or glass and then raised by 28% (the median by which the solid metals' calculated surface energies exceed their liquids' measured surface tensions), and were 0.76 J/m² too high on average, most of all on nitrides, SiC and diamond, and their differences were worse than predicting none (1.04 against 0.54 J/m²). The dipole is unchecked. Where two metals' barriers were calculated to differ by 0.65 eV or more, the measured difference was typically a third of that, so a ranking of metals is the calculation's, and may not hold in real contacts. The 25 electron barriers that were calculated at 0.6 eV or less, with 1.5 eV or more for holes, were 0.5 eV too low on average. About a fifth of the library was added after this comparison: most of its magnets, ordered alloys and semimetals, every crystal of over 24 atoms, and those with Pr, Nd or a noble gas. Eleven electron barriers with those metals, seven of them Cr's, were then 0.77 eV off, or 0.43 without Cr on BN, which was 2.2 eV too low. Three more were stopped unfinished.", "properties": {"electron barrier": {"bar": "missed, with an error in a change of substrate of 0.63 eV, against a bar of 0.40 and 1.31 for predicting no change", "least_change_taken_as_resolved": "0.65 eV"}, "hole barrier": {"bar": "missed, with an error in a change of substrate of 0.80 eV, against a bar of 0.40 and 1.71 for predicting no change", "least_change_taken_as_resolved": "0.8 eV"}}, "failed": {"a barrier's change between two metals on one substrate": "an error of 0.44 eV, against a bar of 0.40 and 0.38 for predicting no change", "work of separation": "an error in a change of 1.04 J/m², against a bar of 0.45 and 0.54 for predicting no change"}}, "known_limit": "Against measurements of liquid metals on crystals with a gap, this method's works of separation did worse than predicting no change. They are those of ideal, clean faces, and can be many times the measured ones, above all on diamond, SiC and nitrides. Our DFT code often warns that a k-mesh, which is shifted off Γ, lacks the crystal's symmetry. For 107 bulk crystals with that warning, the HSE06 gaps were within 0.1 eV of VASP's. Its effect on the slabs is untested.", "warnings": ["Nothing tests how far the two crystals would react in time, or whether this interface could be grown. Other faces, endings or oxygen contents can give very different values."], "substrate": {"formula": "GaN", "space_group": "F-43m", "lattice_lengths_A": [4.497, 4.497, 4.497], "face": "(110)", "cells_in_the_ending": 1, "outer_planes_before_relaxing": "GaN, GaN at 1.6 Å", "on_the_relaxed_bare_face": "each element's outermost atom lies at a depth of 0.0 Å for N and 0.2 Å for Ga", "hse06_gap_eV": 3.0, "r2scan_rvv10_gap_without_spin_orbit_coupling_eV": 2.14, "spin_orbit_coupling_included": true, "bare_ionisation_energy_eV": 6.67, "bare_electron_affinity_eV": 3.66}, "film": {"formula": "Hf3AlN", "space_group": "Cmcm", "lattice_lengths_A": [3.295, 11.325, 8.834], "face": "(010)", "cells_in_the_ending": 1, "outer_planes_before_relaxing": "Hf₂, Hf at 1.0 Å, N₂ at 1.5 Å, Hf at 1.9 Å", "on_the_relaxed_bare_face": "each element's outermost atom lies at a depth of 0.0 Å for Hf, 1.4 Å for N and 4.3 Å for Al", "note": "The lattice lengths are the unstrained crystal's, and the bare levels the strained film's.", "bare_work_function_eV": 4.36}, "fit": "1 cell of Hf₃AlN(010) on 2 of GaN(110), with [100] along [1-10], in 28.6 Å² and 78 atoms; the film is strained by +1.8% and −3.5% in the plane and +0.9% along its normal", "values": {"electron_barrier_eV": 0.54, "hole_barrier_eV": 2.46, "work_of_separation_J_per_m2": 4.06, "shortest_distance_across_A": 2.34, "interface_dipole_eV": 0.15}, "standard_errors": {}, "definitions": {"electron_barrier_eV": "The substrate's conduction edge less the Fermi level.", "hole_barrier_eV": "The Fermi level less the substrate's valence edge.", "work_of_separation_J_per_m2": "The energy to part the interface into two relaxed slabs, with the film still strained.", "shortest_distance_across_A": "The shortest distance between an atom of the substrate and one of the film.", "interface_dipole_eV": "How far joining raises the film's levels against the substrate's, from where a common vacuum level puts them."}, "search": ["the learned potential PET-MAD, with D3's dispersion, relaxed 30 placings of 3 pairs of endings, and has a work of separation of 4.09 J/m² for this one", "GaN ends, before relaxing and in one cell of its face, in GaN, GaN at 1.6 Å", "Hf₃AlN ends, before relaxing and in one cell of its face, in Hf₂, Hf at 1.0 Å, N₂ at 1.5 Å, Hf at 1.9 Å"], "other_endings": ["in the same DFT with Hf₃AlN ending in Al₂, Hf₂ at 1.4 Å, Hf at 2.4 Å, N₂ at 2.9 Å, which ranks 0.75 J/m² behind: electron barrier 0.55 eV, hole barrier 2.45 eV, dipole −0.12 eV and work of separation 3.31 J/m², with a bare work function of 4.10 eV for Hf₃AlN and Al–N nearest across (its joined cell's furthest atom, of Ga, moved 0.65 Å; less sure, for the start of a reaction or of mixing)", "in the same DFT with Hf₃AlN ending in Al, Hf₂ at 1.4 Å, Hf at 2.4 Å, N₂ at 2.9 Å (the cut goes through a plane of Al₂, and leaves it partly filled, with Al), which ranks 0.89 J/m² behind: electron barrier 0.37 eV, hole barrier 2.63 eV, dipole +0.79 eV and work of separation 3.09 J/m², with a bare work function of 4.82 eV for Hf₃AlN and Al–N nearest across (its joined cell's furthest atom, of Ga, moved 1.30 Å; less sure, for a rearranged joined cell and the start of a reaction or of mixing)"], "bonding": "shortest distance across 2.34 Å (Hf–N, the film's atom first); contacts within 1.17 times their covalent radii and 0.7 Å of both atoms' shortest: Hf–N 17.5 per nm² at 2.34–2.81 Å, Hf–Ga 17.5 per nm² at 2.54–2.92 Å", "structure": {"cell_A": [[3.18, 0.0, 0.0], [0.0, 8.993, 0.0], [0.0, 0.0, 48.0]], "symbols": "Ga N Ga N Ga N Ga N Ga N Ga N Ga N Ga N Ga N Ga N Ga N Ga N Ga N Ga N Ga N Ga N Ga N Ga N Ga N Ga N Ga N Ga N Ga N Ga N Al Al Hf Hf Hf N N Hf Hf Hf Al Al Hf Hf Hf N N Hf Hf Hf Al Al Hf Hf Hf N N Hf Hf Hf", "substrate_atoms": 48, "positions_from_the_learned_potential_A": [[1.59, 2.47, 6.76], [0.0, 3.36, 6.53], [0.0, 0.02, 8.09], [1.59, 1.12, 8.13], [1.59, 2.26, 9.74], [0.0, 3.38, 9.72], [0.0, 0.0, 11.31], [1.59, 1.12, 11.31], [1.59, 2.25, 12.9], [0.0, 3.37, 12.9], [3.18, 0.0, 14.49], [1.59, 1.12, 14.49], [1.59, 2.25, 16.08], [3.18, 3.37, 16.08], [0.0, 0.0, 17.67], [1.59, 1.12, 17.67], [1.59, 2.25, 19.24], [0.0, 3.37, 19.27], [3.18, 0.02, 20.79], [1.59, 1.14, 20.86], [1.59, 2.3, 22.41], [3.18, 3.44, 22.46], [0.0, 8.85, 23.86], [1.59, 1.2, 24.0], [1.59, 6.96, 6.76], [0.0, 7.86, 6.53], [0.0, 4.51, 8.09], [1.59, 5.61, 8.13], [1.59, 6.75, 9.74], [0.0, 7.88, 9.72], [0.0, 4.5, 11.31], [1.59, 5.62, 11.31], [1.59, 6.74, 12.9], [0.0, 7.87, 12.9], [3.18, 4.5, 14.49], [1.59, 5.62, 14.49], [1.59, 6.74, 16.08], [3.18, 7.87, 16.08], [0.0, 4.5, 17.67], [1.59, 5.62, 17.67], [1.59, 6.74, 19.25], [3.18, 7.86, 19.25], [3.18, 4.5, 20.82], [1.59, 5.6, 20.85], [1.59, 6.66, 22.44], [3.18, 7.78, 22.32], [3.17, 4.29, 24.21], [1.58, 5.75, 24.29], [1.58, 4.26, 41.47], [3.16, 8.77, 41.26], [3.16, 2.39, 40.01], [3.16, 6.15, 40.01], [1.57, 8.76, 38.93], [1.57, 2.03, 38.54], [1.57, 6.5, 38.55], [1.58, 4.27, 38.08], [3.16, 1.7, 37.05], [3.16, 6.84, 37.05], [3.17, 4.27, 35.71], [1.58, 8.77, 35.64], [1.58, 2.35, 34.29], [1.58, 6.19, 34.3], [3.16, 8.76, 33.25], [3.16, 2.02, 32.82], [3.17, 6.51, 32.81], [3.16, 4.27, 32.38], [1.57, 1.7, 31.34], [1.58, 6.84, 31.33], [1.58, 4.27, 30.0], [3.17, 8.76, 29.97], [3.17, 2.36, 28.6], [3.17, 6.18, 28.61], [1.58, 8.76, 27.65], [1.58, 1.99, 27.1], [1.58, 6.54, 27.1], [1.58, 4.27, 26.67], [3.16, 1.69, 25.63], [3.16, 6.8, 25.63]], "relaxed_positions_A": [[1.59, 2.47, 6.76], [0.0, 3.36, 6.53], [0.0, 0.02, 8.09], [1.59, 1.12, 8.13], [1.59, 2.26, 9.74], [0.0, 3.38, 9.72], [0.0, 0.0, 11.31], [1.59, 1.12, 11.31], [1.59, 2.25, 12.9], [0.0, 3.37, 12.9], [3.18, 0.0, 14.49], [1.59, 1.12, 14.49], [1.59, 2.25, 16.08], [3.18, 3.37, 16.08], [0.0, 0.0, 17.67], [1.59, 1.12, 17.67], [1.59, 2.25, 19.25], [-0.0, 3.37, 19.26], [3.18, 0.01, 20.8], [1.59, 1.14, 20.86], [1.59, 2.29, 22.46], [3.18, 3.44, 22.48], [0.0, 8.8, 23.86], [1.59, 1.16, 24.0], [1.59, 6.96, 6.76], [0.0, 7.86, 6.53], [0.0, 4.51, 8.09], [1.59, 5.61, 8.13], [1.59, 6.75, 9.74], [0.0, 7.88, 9.72], [0.0, 4.5, 11.31], [1.59, 5.62, 11.31], [1.59, 6.74, 12.9], [0.0, 7.87, 12.9], [3.18, 4.5, 14.49], [1.59, 5.62, 14.49], [1.59, 6.74, 16.08], [3.18, 7.87, 16.08], [0.0, 4.5, 17.67], [1.59, 5.62, 17.67], [1.59, 6.74, 19.26], [3.18, 7.86, 19.23], [3.18, 4.49, 20.85], [1.59, 5.59, 20.85], [1.59, 6.65, 22.46], [3.18, 7.77, 22.28], [3.18, 4.3, 24.26], [1.58, 5.8, 24.3], [1.58, 4.29, 41.51], [3.16, 8.79, 41.3], [3.17, 2.41, 40.06], [3.17, 6.17, 40.06], [1.58, 8.79, 38.98], [1.58, 2.06, 38.59], [1.58, 6.53, 38.59], [1.58, 4.29, 38.12], [3.17, 1.72, 37.1], [3.17, 6.86, 37.1], [3.17, 4.29, 35.75], [1.58, 8.79, 35.69], [1.58, 2.37, 34.34], [1.58, 6.21, 34.34], [3.17, 8.79, 33.29], [3.17, 2.05, 32.86], [3.17, 6.54, 32.86], [3.17, 4.29, 32.43], [1.58, 1.72, 31.38], [1.58, 6.86, 31.38], [1.58, 4.29, 30.07], [3.17, 8.79, 30.01], [3.17, 2.43, 28.61], [3.17, 6.16, 28.65], [1.58, 8.8, 27.72], [1.58, 2.04, 27.12], [1.58, 6.58, 27.17], [1.58, 4.3, 26.68], [3.17, 1.58, 25.68], [3.17, 6.83, 25.71]], "largest_force_eV_per_A": 0.047}, "run_times": ["structure search with the learned potential PET-MAD and D3 (78 atoms): 193 s on 16 vCPUs (AMD EPYC).", "r²SCAN+rVV10 potentials and edges of a bulk crystal in our DFT code (2 atoms): 6 s on 16 vCPUs (AMD EPYC).", "HSE06 band edges of a bulk crystal in our DFT code (2 atoms): 4 s on 16 vCPUs (AMD EPYC).", "r²SCAN+rVV10 relaxation of a slab in our DFT code, 7 runs (30 to 78 atoms): 55 to 1,167 s each on 16 vCPUs (AMD EPYC, Intel Xeon).", "r²SCAN+rVV10 single point of a slab in our DFT code, 7 runs (30 to 78 atoms): 63 to 391 s each on 16 vCPUs (Intel Xeon)."]}